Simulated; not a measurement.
{"formula": "FrRuF6", "space_group": "R-3m", "property": "magnetic ordering temperature, exchange couplings and magnons", "method": {"name": "r²SCAN fit to collinear orders' energies, with a classical Monte Carlo", "program": "The DFT code and UppASD 6.0.2", "known_error": "On insulators in our tests, it came within a quarter of the measured ordering temperature for 8 of 17, and was mostly too high."}, "notes": ["The couplings are from the energies of collinear orders, with the relaxed crystal held. 14 runs were made, in cells of up to 32 atoms. The k-meshes have 20 to 50 points.", "The magnons are from linear spin-wave theory without anisotropy.", "The Curie–Weiss temperature is much rougher than an ordering temperature, and can have the wrong sign where couplings compete.", "A coupling's neighbours are the number of such pairs that an atom of its first site has, on average.", "With the same couplings, quantum spins S would have mean-field and Curie–Weiss temperatures (S + 1)/S times as large as these classical ones.", "The values leave out spin–orbit coupling.", "The remaining notes are on the crystal's structure and ground state.", "Nearly all the compounds of Fr from which the hull is built are copies of like elements' compounds, so a missing competing phase is likelier than usual.", "With spin–orbit coupling a gap in r²SCAN is usually too narrow, so it needn't be nearer the real one than the gap without.", "The magnetic orders were compared without spin–orbit coupling, which is strong on Ru, and can change which is lowest.", "r²SCAN can choose the wrong magnetic order, or give one to a crystal that really has none."], "caution": "The crystal's structure or ground state is in some doubt; see the notes after the results.", "structure": {"cell": {"a": 8.12, "c": 8.151}, "sites": [["Fr", "3a", 0, 0, 0], ["Ru", "3b", 0, 0, 0.5], ["F", "18h", 0.1077, 0.8923, 0.6343]], "relaxed_in": "r²SCAN", "starting_structure": "a guess, made by putting other elements into another crystal's structure, with its cell estimated from like compounds, by learned potentials and a fit to DFT's volumes"}, "values": {"neel_temperature_K": 2.8, "mean_field_temperature_K": 3.8, "curie_weiss_temperature_K": -4.0, "model_keeps_the_order": true, "magnon_bandwidth_meV": 0.67, "fastest_magnon_speed_km_per_s": 0.34, "mean_spins_with_what_they_induce_μB": {"Ru": 3.0}, "chief_couplings": [{"pair": "Ru–Ru", "distance_Å": 5.42, "neighbours": 6, "spins": "opposed", "J_meV": -0.16}, {"pair": "Ru–Ru", "distance_Å": 7.18, "neighbours": 6, "spins": "parallel", "J_meV": 0.0}, {"pair": "Ru–Ru", "distance_Å": 8.15, "neighbours": 2, "spins": "opposed", "J_meV": -0.03}]}, "ground_state": {"method": "r²SCAN", "program": "dft", "energy_above_hull_meV_per_atom": 0, "magnetic_order": "antiferromagnetic"}, "notes_on_the_results": {"notes": ["They are fitted to E = −Σ J e·e over pairs of unit vectors, so a positive J favours parallel spins. There are 4 couplings, out to 8.2 Å, which take in those of longer bonds. Of the couplings, 1 is too small to tell from none, and taken as none. The fit misses the energies by 0.00 meV per spin, where those energies span 1.0 meV per spin.", "All of one atom's couplings add up to: Ru +0.99 meV. In such a sum each counts as positive where it favours this order. In the model, parallel spins lie 1.0 meV per spin above this order, with the structure held.", "In the model this order is stable against every small turn, so no spiral, canting or other order lies lower.", "The remaining notes are on the crystal's structure and ground state.", "Without a U, the gap in r²SCAN of a compound with moments on an open d shell can be several times too narrow."]}, "run_times": {"this_property": ["r²SCAN single point, 6 runs (16 atoms, spin-polarised): from 29 s (50 k-points) to 54 s (45 k-points) on 4 vCPUs (Intel Xeon), summing to 4.0 min.", "r²SCAN single point, 8 runs (32 atoms, spin-polarised): from 26 s (24 k-points) to 64 s (20 k-points) on 16 vCPUs, summing to 5.2 min.", "UppASD, classical Heisenberg Monte Carlo temperature scan with the model's ground state and spin waves (2 spins and 14 couplings per cell, supercells of some thousands of spins): 14 s on 16 vCPUs (Intel Xeon).", "Together these used 1.7 vCPU-hours."]}}